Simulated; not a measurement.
{"formula": "Zr3Ti2Ir3", "space_group": "P6_3/mcm", "property": "altermagnetism and spin splitting", "method": {"name": "r²SCAN", "program": "dft", "known_error": "Its classing of a given order agreed with a second analysis for all 137 antiferromagnets in our tests, so it is as sure as the calculated order and structure."}, "notes": ["In the calculated order, spins are parallel out to 2.64 Å, and opposed in all of the Ti–Ti pairs at 4.56 Å and in 3/4 at 5.27 Å. The real crystal's pattern can be another.", "The values leave out spin–orbit coupling."], "caution": "The crystal's structure or ground state is in some doubt; see the notes after the results.", "structure": {"cell": {"a": 7.897, "c": 5.285}, "sites": [["Zr", "6g", 0.2477, 0, 0.25], ["Ti", "4d", "1/3", "2/3", 0], ["Ir", "6g", 0.5944, 0, 0.25]], "relaxed_in": "r²SCAN", "starting_structure": "a guess, made by putting other elements into another crystal's structure, and relaxing or resizing it with learned potentials"}, "values": {"is_altermagnet": false, "largest_spin_moment_within_a_sphere_μB": 0.24}, "ground_state": {"method": "r²SCAN", "program": "dft", "energy_above_hull_meV_per_atom": 1, "magnetic_order": "antiferromagnetic", "kind_of_order_is_decided_in_this_method": false}, "notes_on_the_results": {"notes": ["It isn't an altermagnet, since an inversion takes one spin's atoms to the other's, which makes the two spins' bands the same at every k-point. None of the orders that were searched is one.", "The remaining notes are on the crystal's structure and ground state.", "The magnetic order is undecided, since the lowest states are too close to rank with confidence. DFT often gives a metal weak moments that the real one lacks, so this one's may not be real."]}}